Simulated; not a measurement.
{"formula": "TcTeS", "space_group": "F-43m", "property": "plasma frequency and Fermi velocity", "method": {"name": "r²SCAN", "program": "The DFT code and BoltzTraP2 26.3.1", "known_error": "In our tests on 28 metals, its plasma frequencies missed the measured ones by 13% in the median and were mostly too high, most of all in the magnets Fe and FeSn, at 1.7 and 2.6 times the measured."}, "notes": ["BoltzTraP2 interpolated the bands from 195 irreducible k-points. The sums over the Fermi surface are at 300 K, without spin–orbit coupling. The plasma frequency is Drude's, unscreened. All electrons are taken to have one mean free path λ, which isn't calculated. Correlations that make electrons heavier are left out."], "caution": "Some of these results are doubtful; see the notes after them.", "values": {"plasma_frequency_eV": 0.38, "rms_fermi_velocity_1e5_m_per_s": 2.25, "resistivity_times_mean_free_path_1e-16_ohm_m2": 791}, "structure": {"cell": {"a": 10.134}, "sites": [["Tc", "16e", 0.097, 0.097, 0.097], ["Te", "16e", 0.3711, 0.3711, 0.3711], ["S", "16e", 0.8726, 0.8726, 0.8726]], "relaxed_in": "r²SCAN", "starting_structure": "a guess, made by putting other elements into another crystal's structure, and relaxing or resizing it with learned potentials"}, "ground_state": {"method": "r²SCAN", "program": "dft", "energy_above_hull_meV_per_atom": 0, "magnetic_order": "none"}, "notes_on_the_results": {"notes": ["On their own k-mesh, these sums have 0.024 states per eV and atom at the Fermi level.", "In this method it has few carriers, whose number rests on a slight overlap of the bands, so these figures are only rough.", "The remaining notes are on the crystal's structure and ground state.", "The ground state's bands, in r²SCAN, touch or overlap only slightly, and that functional can close a real gap."]}, "run_times": {"this_property": ["r²SCAN single point with band energies, 2 runs (12 atoms, 6×6×6 k-mesh): 23 s (bands at 20 k-points) and 61 s (bands at 35 k-points) on 4 vCPUs (Intel Xeon).", "r²SCAN single point with band energies, 5 runs (12 atoms, 6×6×6 k-mesh): from 17 s (bands at 84 k-points) to 39 s (bands at 320 k-points) on 16 vCPUs, summing to 2.1 min.", "BoltzTraP2, band interpolation and Boltzmann transport, 4 runs (12 atoms): from 3 s (6 bands, 20 irreducible k-points) to 3 s (7 bands, 195 irreducible k-points) on 4 vCPUs (Intel Xeon), summing to 12 s.", "Together these used 41 vCPU-minutes."]}}